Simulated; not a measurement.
{"material": "amorphous Si₁₅Se₆₉.₇S₁₅.₃", "family": "chalcogenide glasses", "design": {"Ge": 0, "As": 0, "Sb": 0, "Si": 15, "Ga": 0, "chalcogens": {"Se": 82, "S": 18}}, "nominal_atomic_percent": {"Si": 15, "Se": 69.7, "S": 15.3}, "method": "One small cell of this glass, which a learned potential quenched from the melt. r²SCAN-D3 in the DFT code relaxed the atoms without spin, in a cell whose volume the potential had set, and HSE06 was run on the result. A gap lies between a cell's highest filled and lowest empty levels at Γ. The gap without tail states leaves about four orbitals per hundred atoms out of each band. The formation energy is from the elements' crystals, with no correction. The quench is many orders of magnitude faster than any real melt's, and the glass has no hydrogen or pores, so a deposited film may be denser or lighter. This composition may crystallise or unmix when it is really melted. In tests r²SCAN-D3 lowered the potential's resting cells by 20 to 75 meV/atom, so the potential's structures are approximate.", "check_against_measurements": "None of these values has been checked against measurements.", "atoms_in_the_cell": {"S": 12, "Se": 56, "Si": 12}, "shows_crystalline_order": false, "formation_energy_ev_per_atom": -0.165, "r2scan_gap_ev": 1.605, "r2scan_gap_without_tail_states_ev": 1.977, "hse06_gap_ev": 2.255, "hse06_gap_without_tail_states_ev": 2.643, "relaxation": {"converged": true, "steps": 42, "energy_change_ev": -4.07, "largest_force_left_ev_per_angstrom": 0.057}, "structure_from_the_learned_potential": {"cubic_cell_side_angstrom": 13.687, "positions_angstrom": {"S": [[1.714, 0.085, 1.834], [7.561, 4.209, 2.861], [5.734, 7.399, 5.515], [7.495, 11.02, 11.434], [9.126, 1.954, 0.527], [10.928, 13.674, 10.919], [9.327, 4.87, 10.73], [3.831, 11.575, 12.323], [9.073, 5.698, 5.665], [6.718, 8.951, 6.449], [10.913, 9.863, 11.704], [3.183, 12.104, 7.421]], "Se": [[10.018, 6.369, 12.204], [1.014, 2.479, 9.497], [12.374, 7.308, 9.356], [0.48, 2.905, 3.814], [10.709, 3.187, 3.651], [5.792, 12.198, 5.077], [6.172, 5.735, 6.944], [2.953, 10.281, 0.225], [3.688, 11.19, 5.461], [6.279, 1.792, 9.484], [0.547, 13.448, 5.459], [7.362, 13.582, 8.612], [2.822, 3.948, 1.166], [4.55, 10.527, 1.926], [8.35, 0.788, 6.674], [10.786, 1.762, 9.589], [13.116, 6.49, 13.41], [10.671, 12.056, 5.254], [13.467, 12.009, 12.831], [7.95, 0.564, 3.398], [3.149, 2.147, 7.047], [12.081, 0.068, 2.292], [6.268, 13.328, 0.162], [11.106, 3.587, 11.072], [4.387, 10.881, 8.804], [0.622, 0.134, 9.569], [10.611, 0.153, 6.842], [13.394, 1.836, 12.897], [4.058, 1.36, 3.6], [0.589, 5.028, 11.955], [13.461, 10.561, 3.235], [2.009, 6.395, 10.667], [11.082, 6.606, 5.891], [1.221, 8.968, 4.202], [13.432, 3.084, 7.623], [1.162, 7.514, 0.953], [4.21, 2.312, 0.219], [0.695, 8.276, 10.121], [8.126, 7.737, 12.687], [0.448, 7.04, 3.131], [7.208, 10.33, 4.757], [6.434, 9.552, 0.851], [8.989, 8.813, 9.106], [5.052, 1.868, 5.669], [3.442, 2.504, 11.664], [9.254, 8.446, 3.284], [4.161, 5.538, 8.177], [10.642, 8.799, 5.149], [12.101, 11.02, 8.594], [0.749, 5.106, 6.979], [3.537, 5.009, 4.52], [10.257, 6.582, 2.245], [2.879, 10.526, 10.6], [4.562, 0.711, 10.649], [13.467, 10.085, 6.888], [9.44, 11.927, 0.779]], "Si": [[8.871, 9.4, 11.312], [9.372, 5.024, 3.659], [12.922, 11.587, 5.22], [7.424, 11.378, 13.548], [2.901, 4.387, 6.622], [11.167, 9.216, 9.668], [13.01, 0.095, 11.472], [0.326, 0.659, 3.366], [8.819, 2.5, 2.574], [13.635, 0.048, 0.611], [2.716, 3.224, 3.35], [8.227, 0.126, 1.182]]}}, "structure_relaxed_by_dft": {"cubic_cell_side_angstrom": 13.687, "positions_angstrom": {"S": [[1.747, 13.663, 1.868], [7.451, 4.169, 2.411], [5.983, 7.79, 5.071], [7.589, 10.607, 11.669], [8.861, 1.628, 0.192], [11.119, 0.387, 10.97], [9.1, 4.167, 11.355], [2.664, 10.186, 12.213], [8.771, 5.231, 5.395], [6.67, 9.415, 6.3], [11.079, 9.543, 11.659], [3.423, 11.867, 8.281]], "Se": [[9.677, 5.621, 12.868], [1.093, 2.951, 9.717], [12.393, 7.457, 8.788], [0.656, 3.014, 3.49], [10.718, 3.424, 2.809], [4.646, 12.057, 4.894], [5.865, 6.355, 6.674], [2.911, 8.999, 0.343], [3.46, 10.773, 6.343], [7.312, 0.648, 10.599], [0.377, 0.025, 5.498], [7.628, 13.048, 8.701], [2.844, 3.764, 0.651], [4.409, 10.042, 1.808], [8.202, 0.708, 6.807], [10.72, 1.855, 9.333], [13.301, 7.606, 0.133], [10.598, 12.112, 5.15], [13.469, 12.266, 12.735], [8.058, 0.641, 3.299], [3.508, 2.678, 6.875], [12.115, 0.203, 2.264], [6.148, 12.796, 0.384], [10.88, 4.083, 9.97], [4.953, 10.987, 9.601], [1.056, 0.597, 9.779], [10.471, 0.47, 6.43], [13.606, 2.098, 13.022], [4.23, 1.557, 3.422], [13.221, 6.0, 12.162], [13.37, 10.74, 3.305], [1.436, 6.292, 10.827], [10.829, 5.693, 5.991], [1.064, 9.074, 4.254], [13.403, 3.284, 7.783], [0.901, 6.449, 1.802], [5.111, 3.565, 13.546], [0.861, 8.15, 9.472], [8.135, 7.386, 12.567], [13.512, 7.154, 3.729], [6.964, 11.117, 5.091], [6.537, 9.171, 1.303], [9.073, 8.803, 9.031], [5.259, 2.472, 5.325], [4.761, 3.201, 11.273], [9.376, 8.443, 4.12], [3.613, 6.516, 7.427], [10.978, 8.107, 5.784], [12.203, 11.246, 8.772], [0.623, 5.18, 6.761], [3.395, 5.245, 4.006], [10.012, 6.99, 2.387], [3.878, 9.177, 10.628], [4.945, 0.915, 10.808], [13.5, 10.35, 6.968], [9.433, 11.662, 0.959]], "Si": [[9.023, 9.055, 11.298], [9.205, 5.048, 3.303], [12.838, 11.767, 5.276], [7.426, 10.935, 0.113], [2.82, 4.761, 6.187], [11.257, 9.293, 9.531], [13.196, 0.478, 11.477], [0.372, 0.749, 3.339], [8.754, 2.485, 2.145], [0.016, 0.206, 0.609], [2.857, 3.315, 2.893], [8.152, 13.538, 1.166]]}}, "run_times": ["a learned potential's quench at 0.5 K/ps in LAMMPS, 4 melts to a run, 4 runs (399 to 400 atoms): 7,948 to 8,104 s each on 4 vCPUs (AMD EPYC).", "a learned potential's quench of 6 small cells in LAMMPS (79 atoms): 237 s on 4 vCPUs (AMD EPYC).", "r²SCAN-D3 relaxation, 6 runs (79 to 82 atoms): 292 to 588 s each on 16 vCPUs (AMD EPYC).", "r²SCAN-D3 single point, 6 runs (79 to 82 atoms): 9 to 22 s each on 16 vCPUs (AMD EPYC, Intel Xeon).", "HSE06 single point, 6 runs (79 to 82 atoms): 22 to 46 s each on 16 vCPUs (AMD EPYC)."]}